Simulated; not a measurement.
{"series": "Paramagnetic pairs with Mg on a site of C in diamond, at the charge -1", "what_changes": "its partner (a small v is a vacancy)", "about": "These values are gathered from the members' own records, and the series may have further members that aren't given here. A pair of members is compared in the methods that have both. The methods disagree on it if two put it in opposite orders, each by more than any stated margin, and it's otherwise too close to tell if one is within that margin. Signs are counted likewise. A percentage is null where the mean size is within the margin. Agreement between methods doesn't show that they're right.", "quantities": [{"quantity": "the principal hyperfine coupling of ¹³C, for the shell and along the axis where it's largest in HSE06, in MHz", "methods_and_checks": ["These are calculated by DFT in VASP, in HSE06, a dielectric-dependent PBE0, r²SCAN and PBEsol, all at HSE06's static structure, with no spin–orbit coupling. Even in the hybrids, a small isotropic part can be off by tens of per cent or more for that reason, as each record's tests on radicals show. Each cell has one k-point. For the same spin density a coupling goes as 1/S. Against measured couplings, HSE06's median error in size was 7% for nuclei other than transition-metal guests' own, which passed our check, and 39% for those, which missed it: d³ and d⁵ ions were too small, and the d⁷ and d⁸ ions of Co, Ni and Cu too large."], "members": [{"member": "Be_C, S = 1/2", "HSE06": 238.0, "DD-PBE0": 221.0, "r²SCAN": 243.0, "PBEsol": 171.0}, {"member": "C_i, S = 1/2", "HSE06": 246.0, "DD-PBE0": 236.0, "r²SCAN": 300.0, "PBEsol": 198.0}, {"member": "Ge_C, S = 1/2", "HSE06": 243.0, "DD-PBE0": 229.0, "r²SCAN": 258.0, "PBEsol": 190.0}, {"member": "O_C, S = 1/2", "HSE06": 308.0, "DD-PBE0": 293.0, "r²SCAN": 358.0, "PBEsol": 237.0}, {"member": "S_C, S = 1/2", "note": "never the lowest charge; its spin is spread widely", "HSE06": 227.0}, {"member": "Si_C, S = 1/2", "HSE06": 222.0, "DD-PBE0": 209.0, "r²SCAN": 244.0, "PBEsol": 171.0}, {"member": "Sn_C, S = 1/2", "HSE06": 261.0, "DD-PBE0": 245.0, "r²SCAN": 273.0, "PBEsol": 200.0}, {"member": "v_C, S = 3/2", "note": "another state is close", "HSE06": 80.0, "DD-PBE0": 76.1, "r²SCAN": 83.2, "PBEsol": 65.4}]}]}